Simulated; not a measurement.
{"property": "how strain changes a point defect's energies", "host": "monoclinic ZrO2", "formula": "ZrO2", "defect": "Mg on a site of Zr paired with Nb on a site of Zr", "symbol": "Mg_Zr–Nb_Zr", "method": "Plane-wave PAW DFT, in a supercell of 144 sites with one k-point away from Γ, Gaussian smearing of 0.01 eV and no symmetry, at 0 K and without vibrations, dispersion or spin–orbit coupling. Each charge starts from its own lowest site, structure and spin, which a search of many sites, rebonded shapes and random moves had found in r²SCAN and HSE06, without strain and with an older build. HSE06 relaxed the atoms to 0.005 eV/Å without strain, and to 0.01 at each strain of the series. DD-r²SCAN and r²SCAN each moved the atoms again, without strain. Each method has its own lattice and elastic constants, and its cutoff's middle is 510 eV in HSE06, 570 eV in DD-r²SCAN and 570 eV in r²SCAN. DD-r²SCAN is a dielectric-dependent global hybrid on r²SCAN, whose 20.6% of exact exchange is the inverse of r²SCAN's optical permittivity. Each relaxed cell was searched for lower electronic states, with an open shell's net spin held. A strained one starts from the unstrained structure and magnetic order, so another form may come lower under strain. Dipoles come from the stress less the perfect supercell's, averaged over the defect's own symmetry. Charged formation energies have Kumagai and Oba's correction, with r²SCAN's static permittivity and its slope in the strain. Their dipoles take the band edge's own slope, in place of the program's estimated offset.", "known_error": "Against measurements, and as a share of their mean size, HSE06 missed the volumes of 12 dopants in Si, Ge, GaAs and diamond by 20% on average, the pressure shifts of 16 levels in Si, Ge, GaAs and InP by 19%, and the traceless dipoles of 6 defects in Si and diamond by 26%, with every clear sign right. Most of those levels' shifts are largely the band's own. No other host was checked, and so no oxide or nitride.", "definitions": "Strain and stress are positive in tension. The conventional cell's a lies along x and its b in the plane of x and y, and tensors are listed as xx, yy, zz, yz, xz and xy. The elastic dipole is minus the formation energy's slope in the strain, with the atoms' chemical potentials fixed. The relaxation volume is that energy's slope in the pressure, where 1 Å³ is 6.24 meV/GPa. It's the crystal's change of volume at a fixed number of sites. An atom's listed neighbours are only its nearest, and may leave out bonds that are over about a tenth longer. A charged defect's values depend on where its electrons go, and have the Fermi level tied to the valence band's top unless they name the conduction band. Where a strain splits either edge, dipoles and slopes take its mean, while the series takes the highest valence state and the lowest conduction one. Under biaxial strain the crystal is a film on the named plane with a free face, and under uniaxial stress a bar along the named direction with free sides, both by linear elasticity. The values hold only for the printed form and its copies under the host's symmetry. Any form on an unlike site or along an unlike bond wasn't strained, though it can lie close in energy and have slopes of the other sign.", "notes": ["At the charge -3: In the search this pair lay above its separated parts at every Fermi level, so it isn't bound, and would last only while they can't move.", "By the search it can also take the charge +1 and +2, at which it wasn't strained.", "All the methods share a supercell and k-point that needn't have the host's symmetry. Where an unpaired electron has nearly equal orbitals to choose from, that can pick one or turn the dipole."], "host_crystal": {"space_group": "P2_1/c", "a_b_c_Å": {"HSE06": [5.15, 5.197, 5.323], "DD-r²SCAN": [5.135, 5.199, 5.305], "r²SCAN": [5.153, 5.225, 5.33]}, "β_in_HSE06_degrees": 99.6, "volume_per_atom_Å3": {"HSE06": 11.71, "DD-r²SCAN": 11.65, "r²SCAN": 11.8}, "bulk_modulus_GPa": {"HSE06": 203, "DD-r²SCAN": 185, "r²SCAN": 176}, "elastic_constants_in_HSE06_GPa": {"C11": 344, "C12": 177, "C13": 107, "C15": 45, "C22": 393, "C23": 170, "C25": -6, "C33": 293, "C35": 1, "C44": 87, "C46": -10, "C55": 92, "C66": 130}, "band_gap_eV": {"HSE06": 5.3, "DD-r²SCAN": 6.02, "r²SCAN": 4.15}, "gap_under_pressure_meV_per_GPa": {"HSE06": -3.6, "DD-r²SCAN": 1.9, "r²SCAN": 0.8}, "dipole_to_add_per_unit_charge_for_the_conduction_band_in_HSE06_eV": [0.1, 3.7, -3.5, 0.0, -2.1, 0.0]}, "states": [{"charge": -1, "net_spin_μB": 0, "structure_in_HSE06": {"point_group_within_0.1_Å": "1", "in_words": "One Mg has 6 O at 2.08 to 2.27 Å and 1 O at 2.47 Å, and lies on a site of Zr, which in the perfect crystal has 7 neighbours at a mean 2.15 Å. One Nb has 7 O at 1.83 to 2.34 Å, and lies on a site of Zr, which in the perfect crystal has 7 neighbours at a mean 2.15 Å.", "nearest_atoms_Å": ["Mg 1.42 -1.25 -0.22", "Nb -1.42 1.25 0.23", "O -0.32 -0.07 -0.44", "O 0.16 2.40 0.54", "O -2.08 2.70 -1.08", "O -2.96 0.23 1.16", "O -0.74 0.67 2.10", "O 0.26 -2.77 0.59", "O 0.66 -1.95 -2.08", "O 2.12 0.19 1.26", "O -2.58 0.26 -1.38", "O 3.06 -2.42 -1.18", "O 2.59 0.30 -1.41", "O -2.56 2.85 1.48", "O 2.67 -2.41 1.55"]}, "Bader_charges_and_volumes_in_HSE06": "Mg +1.78 e and 4.9 Å³; Nb +2.92 e and 9.0 Å³; the perfect host's O -1.36 e and 12.7 Å³; the perfect host's Zr +2.73 e and 9.8 Å³", "elastic_dipole_eV": {"HSE06": [-3.3, -8.3, -6.0, 0.7, -0.4, 0.4], "DD-r²SCAN": [-3.0, -9.7, -4.6, 0.6, -0.7, 0.4], "r²SCAN": [-2.8, -9.1, -4.4, 0.6, -0.6, 0.3]}, "relaxation_volume_Å3": {"HSE06": -4.1, "DD-r²SCAN": -3.2, "r²SCAN": -3.3}, "relaxation_volume_with_the_Fermi_level_at_the_conduction_band_Å3": {"HSE06": -3.5, "DD-r²SCAN": -3.5, "r²SCAN": -3.4}, "slopes_of_the_formation_energy": {"meV_per_%_of_biaxial_strain": {"(0 0 1)": {"HSE06": 58, "DD-r²SCAN": 78, "r²SCAN": 71}}, "meV_per_%_of_strain_under_uniaxial_stress": {"[1 0 0]": {"HSE06": -10, "DD-r²SCAN": -18, "r²SCAN": -17}}}}, {"charge": -2, "net_spin_μB": 1, "structure_in_HSE06": {"point_group_within_0.04_Å": "1", "in_words": "One Mg has 6 O at 2.04 to 2.27 Å, and lies on a site of Zr, which in the perfect crystal has 7 neighbours at a mean 2.15 Å. One Nb has 3 O at 1.99 to 2.01 Å and 4 O at 2.19 to 2.26 Å, and lies on a site of Zr, which in the perfect crystal has 7 neighbours at a mean 2.15 Å. The largest moments, in μB, are 0.75 on Nb.", "nearest_atoms_Å": ["Mg 1.18 -0.20 1.03", "Nb -1.18 0.21 -1.03", "O 0.43 -0.95 -0.84", "O -0.55 0.84 0.76", "O -0.02 1.65 -1.82", "O 0.09 -1.76 1.87", "O -1.85 -1.31 -2.48", "O -2.84 1.29 -0.09", "O 1.94 1.22 2.56", "O 2.85 -1.37 0.12", "O -2.31 -1.36 0.15", "O 2.39 1.33 -0.11", "O -2.32 1.22 -2.70"]}, "Bader_charges_and_volumes_in_HSE06": "Mg +1.77 e and 4.9 Å³; Nb +2.56 e and 10.3 Å³", "elastic_dipole_eV": {"HSE06": [2.7, -5.8, -5.8, -0.2, -0.7, -1.5], "DD-r²SCAN": [4.1, -7.0, -2.7, -0.3, -1.3, -1.6], "r²SCAN": [3.5, -7.1, -3.1, -0.3, -1.2, -1.6]}, "relaxation_volume_Å3": {"HSE06": -1.8, "DD-r²SCAN": 0.5, "r²SCAN": 0.0}, "relaxation_volume_with_the_Fermi_level_at_the_conduction_band_Å3": {"HSE06": -0.6, "DD-r²SCAN": -0.1, "r²SCAN": -0.2}, "slopes_of_the_formation_energy": {"meV_per_%_of_biaxial_strain": {"(0 0 1)": {"HSE06": -27, "DD-r²SCAN": -3, "r²SCAN": 0}}, "meV_per_%_of_strain_under_uniaxial_stress": {"[1 0 0]": {"HSE06": -62, "DD-r²SCAN": -79, "r²SCAN": -73}}}}, {"charge": -3, "net_spin_μB": 2, "structure_in_HSE06": {"point_group_within_0.04_Å": "1", "in_words": "One Mg has 6 O at 2.01 to 2.26 Å, and lies 0.17 Å from a site of Zr, which in the perfect crystal has 7 neighbours at a mean 2.15 Å. One Nb has 7 O at 2.06 to 2.29 Å, and lies on a site of Zr, which in the perfect crystal has 7 neighbours at a mean 2.15 Å. The largest moments, in μB, are 1.43 on Nb.", "nearest_atoms_Å": ["Mg 1.21 -0.18 1.02", "Nb -1.20 0.19 -1.01", "O -0.47 0.90 0.80", "O 0.51 -0.94 -0.83", "O 0.13 -1.76 1.89", "O 0.05 1.71 -1.82", "O 1.99 1.22 2.58", "O -2.30 -1.40 0.17", "O -1.84 -1.35 -2.53", "O -2.88 1.31 -0.03", "O 2.45 1.34 -0.10", "O 2.92 -1.37 0.14", "O -2.33 1.24 -2.71"]}, "Bader_charges_and_volumes_in_HSE06": "Mg +1.77 e and 4.9 Å³; Nb +2.15 e and 12.0 Å³", "elastic_dipole_eV": {"HSE06": [10.6, -0.9, -3.5, 0.6, -1.0, -0.1], "DD-r²SCAN": [13.1, -1.6, 1.4, 0.6, -1.5, 0.0], "r²SCAN": [11.3, -2.8, 0.5, 0.5, -1.7, -0.2]}, "relaxation_volume_Å3": {"HSE06": 2.1, "DD-r²SCAN": 5.9, "r²SCAN": 5.0}, "relaxation_volume_with_the_Fermi_level_at_the_conduction_band_Å3": {"HSE06": 3.8, "DD-r²SCAN": 5.0, "r²SCAN": 4.7}, "slopes_of_the_formation_energy": {"meV_per_%_of_biaxial_strain": {"(0 0 1)": {"HSE06": -134, "DD-r²SCAN": -106, "r²SCAN": -85}}, "meV_per_%_of_strain_under_uniaxial_stress": {"[1 0 0]": {"HSE06": -120, "DD-r²SCAN": -146, "r²SCAN": -134}}}}], "levels": [{"transition": "(-1/-2)", "notes": ["These charges' lowest forms are different centres, on unlike sites, along unlike axes or with their parts exchanged. So this level and its shifts hold only if the defect can move from one to the other."], "above_the_valence_band_eV": {"HSE06": 4.29, "DD-r²SCAN": 4.63, "r²SCAN": 3.65}, "growth_of_its_distance_from_the_valence_band_meV_per_GPa": {"HSE06": 14, "DD-r²SCAN": 23, "r²SCAN": 21}, "growth_of_its_distance_from_the_conduction_band_meV_per_GPa": {"HSE06": -18, "DD-r²SCAN": -21, "r²SCAN": -20}}, {"transition": "(-2/-3)", "above_the_valence_band_eV": {"HSE06": 4.89, "DD-r²SCAN": 5.24, "r²SCAN": 4.1}, "growth_of_its_distance_from_the_valence_band_meV_per_GPa": {"HSE06": 24, "DD-r²SCAN": 34, "r²SCAN": 31}, "growth_of_its_distance_from_the_conduction_band_meV_per_GPa": {"HSE06": -28, "DD-r²SCAN": -32, "r²SCAN": -31}}], "agreement_of_the_methods": "Each of the defect's volumes and slopes has 3 methods. Of the 15 that aren't close to zero, they differ on the sign of 2 (the volume of the charge -2 and the biaxial slope for the charge -2 on (0 0 1)), and their range is a median 26% of the largest size. They agree on the order of the charges' volumes.", "series_in_HSE06": {"hydrostatic_pressure": {"volume_change_%": [-1.5, 0.0, 1.5], "pressure_GPa": [2.91, 0.0, -3.05], "band_gap_eV": [5.294, 5.296, 5.311], "charge_-1": {"change_in_formation_energy_meV": [-69, 0, 78], "mean_distance_from_Mg_to_its_6_nearest_O_Å": [2.155, 2.168, 2.183], "mean_distance_from_Nb_to_its_2_nearest_O_Å": [1.898, 1.903, 1.907]}, "charge_-2": {"change_in_formation_energy_meV": [-12, 0, 44], "mean_distance_from_Mg_to_its_6_nearest_O_Å": [2.152, 2.164, 2.179], "mean_distance_from_Nb_to_its_5_nearest_O_Å": [2.074, 2.079, 2.084]}, "charge_-3": {"change_in_formation_energy_meV": [75, 0, -24], "mean_distance_from_Mg_to_its_4_nearest_O_Å": [2.108, 2.116, 2.125], "mean_distance_from_Nb_to_its_7_nearest_O_Å": [2.177, 2.188, 2.2]}, "(-1/-2)_between_different_centres_above_the_valence_band_eV": [4.347, 4.29, 4.256], "(-2/-3)_above_the_valence_band_eV": [4.976, 4.889, 4.821]}, "biaxial_strain_on_(0 0 1)": {"strain_%": [-2.0, -1.0, 0.0, 1.0, 2.0], "stress_GPa": [-8.19, -4.09, 0.0, 3.97, 7.74], "volume_change_per_unit_strain": 1.05, "band_gap_eV": [5.553, 5.396, 5.296, 5.226, 5.17], "rise_of_the_valence_top_beyond_its_mean_slope_meV": [-42, -12, 0, -10, -36], "charge_-1": {"change_in_formation_energy_meV": [-116, -58, 0, 54, 96], "mean_distance_from_Mg_to_its_6_nearest_O_Å": [2.129, 2.148, 2.168, 2.189, 2.21], "mean_distance_from_Nb_to_its_2_nearest_O_Å": [1.891, 1.896, 1.903, 1.909, 1.915]}, "charge_-2": {"change_in_formation_energy_meV": [79, 32, 0, -26, -48], "mean_distance_from_Mg_to_its_6_nearest_O_Å": [2.13, 2.147, 2.164, 2.184, 2.205], "mean_distance_from_Nb_to_its_5_nearest_O_Å": [2.055, 2.066, 2.079, 2.091, 2.102]}, "charge_-3": {"change_in_formation_energy_meV": [328, 151, 0, -122, -229], "mean_distance_from_Mg_to_its_4_nearest_O_Å": [2.09, 2.103, 2.116, 2.128, 2.14], "mean_distance_from_Nb_to_its_7_nearest_O_Å": [2.168, 2.178, 2.188, 2.199, 2.21]}, "(-1/-2)_between_different_centres_above_the_valence_band_eV": [4.485, 4.381, 4.29, 4.211, 4.146], "(-2/-3)_above_the_valence_band_eV": [5.138, 5.007, 4.889, 4.792, 4.708]}, "uniaxial_stress_along_[1 0 0]": {"strain_%": [-1.0, 0.0, 1.0], "stress_GPa": [-2.3, 0.0, 2.43], "volume_change_per_unit_strain": 0.47, "band_gap_eV": [5.296, 5.296, 5.285], "charge_-1": {"change_in_formation_energy_meV": [11, 0, -9], "mean_distance_from_Mg_to_its_6_nearest_O_Å": [2.164, 2.168, 2.173], "mean_distance_from_Nb_to_its_2_nearest_O_Å": [1.898, 1.903, 1.907]}, "charge_-2": {"change_in_formation_energy_meV": [60, 0, -62], "mean_distance_from_Mg_to_its_6_nearest_O_Å": [2.162, 2.164, 2.168], "mean_distance_from_Nb_to_its_5_nearest_O_Å": [2.074, 2.079, 2.083]}, "charge_-3": {"change_in_formation_energy_meV": [125, 0, -120], "mean_distance_from_Mg_to_its_4_nearest_O_Å": [2.117, 2.116, 2.116], "mean_distance_from_Nb_to_its_7_nearest_O_Å": [2.186, 2.188, 2.191]}, "(-1/-2)_between_different_centres_above_the_valence_band_eV": [4.339, 4.29, 4.238], "(-2/-3)_above_the_valence_band_eV": [4.953, 4.889, 4.831]}}, "run_times": ["HSE06 relaxation and search for lower states of the perfect supercell, in the DFT code (144 atoms): 37 s on one H200.", "HSE06 relaxation and search for lower states, in the DFT code, 3 runs (144 atoms): 32 to 47 s each on one H100.", "HSE06 relaxations and searches for lower states under strain of the perfect supercell, in the DFT code, 2 runs (144 atoms): 54 to 107 s each on one H100.", "HSE06 relaxations and searches for lower states under strain of the perfect supercell, in the DFT code (144 atoms): 51 s on one H200.", "HSE06 relaxations and searches for lower states under strain, in the DFT code, 3 runs (144 atoms): 201 to 345 s each on one H100.", "DD-r²SCAN relaxation and search for lower states of the perfect supercell, in the DFT code (144 atoms): 49 s on one H200.", "DD-r²SCAN relaxation and search for lower states, in the DFT code, 3 runs (144 atoms): 44 to 81 s each on one H100.", "r²SCAN relaxation and search for lower states of the perfect supercell, in the DFT code (144 atoms): 147 s on 8 vCPUs (AMD EPYC).", "r²SCAN relaxation and search for lower states, in the DFT code, 3 runs (144 atoms): 277 to 501 s each on 8 vCPUs (AMD EPYC 9755)."]}